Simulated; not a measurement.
{"series": "Thermal ALD on NiSi(010) with SiH4", "what_changes": "the metal's precursor", "about": "These values are gathered from the members' own records, and the series may have further members that aren't given here. A pair of members is compared in the methods that have both. The methods disagree on it if two put it in opposite orders, each by more than any stated margin, and it's otherwise too close to tell if one is within that margin. Signs are counted likewise. A percentage is null where the mean size is within the margin. Agreement between methods doesn't show that they're right.", "quantities": [{"quantity": "the lowest temperature at which the film grows, limited or not, in K", "methods_and_checks": ["Our own mean-field simulations of thermal ALD on one face of the film, every 25 °C from 50 to 650 °C, with rate constants from plane-wave DFT: rev-vdW-DF2's structures and vibrations, and each functional's single points. Doses are 10 Pa of the precursor for 2 s and 100 Pa of each co-reactant for 10 s. optB88-vdW is close kin to rev-vdW-DF2, and RPBE has no dispersion, which can give a molecule a false barrier to landing. The model has only the film's own surface and buries free carbon only where a quantity says so, so it can miss the decomposition that ends a real window. It assumes that by-products never return, so that an uphill cycle can run, that a dose of Si or B limits itself, and that just one layer of a compound film can react in a cycle, and mixes freely. It also assumes that H and a co-reactant's own species don't crowd the precursor's, though in DFT's layers they do. Many windows rest on that, so a note gives rev-vdW-DF2's value with shared crowding where it differs. Each cycle has its own list of steps, whose choice can change a carbon-bearing precursor's growth hundreds of times, and decide whether there is any. A full layer can jam, since a step's products need their whole size in it, which can give a false lack of growth. Growth can be very sensitive to those sizes: making one residue 7% smaller cut one cycle's a hundredfold, and giving fragments that differ only in H their own sizes, in place of one, moved some onsets by over 200 K, in several functionals alike. Growth counts as the film's where it's near its composition, the precursor doesn't go on depositing with its residues, and no one foreign solid stays favoured, with over one atom a nm² of its foreign elements on the face, through all the doses (in unlimited growth, the precursor's) of the last cycle, or of most of the last ones where they swing. One usually is after some dose, so a real film may be impure. Growth doesn't count as self-limited where a longer dose of the precursor, or of a co-reactant with Al or Zn, was found to raise the deposit steeply, to several layers. All four functionals put every checked deposition from a halide, a carbonyl or RuO4 too far uphill, by about half of its enthalpy's mean size, so a lack of growth, or etching, may be false even where they agree. This model missed our pass mark against published processes (70% of each outcome right, and temperatures within 50 K, better than guessing their median and 75% in order). So did an earlier version, whose cases guided its changes. It ran at its own doses, on flat faces, and is fitted to no case, but wasn't built blind to any. Growth counted, self-limited or not, at any temperature that the paper tried, unless one foreign solid stayed favoured. The figures are rev-vdW-DF2's. Its new cases are too few for a pass. Of 6 processes that grew the metal, it grew it in 3, but all of those are just old cases with one more dose. In 6 that grew an oxide or a nitride, it grew no metal, but nothing else either. For 7 precursors, its temperatures of decomposition were a mean 219 K from the published ones (42% of the absolute temperature; +162 K with its sign), or 120 K (23%; +40 K) if their carbon can become graphite, against 85 K for guessing their median. Many of the published ones are only upper bounds, and one is disputed. On the old cases, which are no test of the changes, it grew the metal in 19 of the 24 that did (RPBE in 4, and rev-vdW-DF2 in 2 if every adsorbate crowds every other), and wrongly in 3 of the 11 that didn't. It was off by 78 K (16%; +58 K) in 18 lowest reported temperatures of growth, against 47 K for guessing, and by 267 K (50%; +255 K) in 8 of decomposition, or 126 K (24%; +37 K) with graphite, against 86 K. Temperatures outside 50 to 650 °C count as those ends, and without graphite 9 of the 15 precursors didn't decompose below 650 °C. Most of the processes that grew the metal burn the ligands of Ru, Rh or Ir, and none confirms the model's growth from a chloride, or of a silicide or an aluminide. The model also missed our pass mark on published processes for Co, Cu, Ni, Pt, W and four nitrides, with no silicide or aluminide among them. They were listed beforehand, but the model was then changed after runs on closely related cycles, and a few weren't calculated. In rev-vdW-DF2 it grew the metal in 13 of 15 that did (7 if every adsorbate crowds every other, and 4 in RPBE), though two of those were only a Cu precursor's own decomposition. The count stayed at 13 until more of nitrogen's steps were added, which made it 14, but that came after these results had been seen, so the gain is no test. It grew the metal in just 2 of 12 more that had been set aside as poorer tests. It grew a conducting nitride in 2 of 10 that did, and only from 450 °C. Of 28 that gave an oxide, another nitride or nothing, it wrongly grew the conductor in 11 (4 with that crowding), and nothing in 14. With O₂ or O₃ as the only co-reactant, all 12 processes of Co, Cu, Ni and W really gave oxides, but it gave the metal in 7. It was off by a mean 122 K (23% of the absolute temperature; +89 K with its sign) in 11 lowest reported temperatures of growth, most of all on the nitrides, against 79 K for guessing their median. In 11 temperatures of decomposition, many only bounds and none on Cu or Ni, it was off by 264 K (51%; +264 K), or 135 K (26%; +84 K) with graphite, against 66 K. Those figures count as 650 °C the 2 that didn't grow below that, and the 7 that didn't decompose (1 with graphite)."], "members": [{"member": "Ni(CH2CHCH2)2", "note": "None up to 923 K in rev-vdW-DF2. Perhaps lower in r²SCAN+rVV10 and optB88-vdW. At 50 °C in r²SCAN+rVV10 the deposit's ratio of Si to Ni is over an eighth off 1, so some or all of it is another silicide or the metal, though it counts as NiSi. Any metal from the precursor by itself grows at this compound face's rates, though it would soon cover the face, so such growth may be false. As the precursor lands, a ligand already lets go of much of its hold on the metal, so its binding includes that, and its first barriers aren't those of the whole molecule. Whether a search finds such a form is partly chance, and can make similar precursors' binding differ by over 2 eV. The precursor's carbon has no sink in the model's main runs, so any that stays shuts the face, and limits the growth by assumption. A lack of deposition by the precursor alone, or a window's upper end, is therefore no sign that it's stable. In the other limit, if its carbon can also become graphite with no barrier, which may be too easy, the precursor alone first goes on depositing at 150 °C in rev-vdW-DF2. Only bare C atoms and chains become graphite, so any other fragments can jam the face, and delay that by over 100 K. Growth counts as self-limited at 300 to 325 °C in RPBE, though it's unlimited at a lower temperature. Only thresholds tell the two apart, so it may still rise in step with the dose. Near or below the simulated amounts of Ni*, DFT's layers rebuild the face or react, so their saturation is unsure, and a real face may go on reacting.", "RPBE": 348.0}, {"member": "Ni(CH2CHCH2)Cp", "note": "None up to 923 K in rev-vdW-DF2, r²SCAN+rVV10 and RPBE. Perhaps lower in optB88-vdW. The cycles already deposit from 348 K in RPBE (solid SiC), and only the favouring of that solid keeps this from counting. How much of it would form wasn't calculated. Any metal from the precursor by itself grows at this compound face's rates, though it would soon cover the face, so such growth may be false. As the precursor lands, a ligand already lets go of much of its hold on the metal, so its binding includes that, and its first barriers aren't those of the whole molecule. Whether a search finds such a form is partly chance, and can make similar precursors' binding differ by over 2 eV. The precursor's carbon has no sink in the model's main runs, so any that stays shuts the face, and limits the growth by assumption. A lack of deposition by the precursor alone, or a window's upper end, is therefore no sign that it's stable. In the other limit, if its carbon can also become graphite with no barrier, which may be too easy, the precursor alone first goes on depositing at 175 °C in rev-vdW-DF2. Only bare C atoms and chains become graphite, so any other fragments can jam the face, and delay that by over 100 K. Growth counts as self-limited at 475 °C in RPBE, though it's unlimited at a lower temperature. Only thresholds tell the two apart, so it may still rise in step with the dose. Near or below the simulated amounts of Ni*, DFT's layers rebuild the face or react, so their saturation is unsure, and a real face may go on reacting."}, {"member": "Ni(CO)4", "note": "None up to 923 K in rev-vdW-DF2, r²SCAN+rVV10, optB88-vdW and RPBE. How much of it would form wasn't calculated. Any metal from the precursor by itself grows at this compound face's rates, though it would soon cover the face, so such growth may be false. The precursor's carbon has no sink in the model's main runs, so any that stays shuts the face, and limits the growth by assumption. A lack of deposition by the precursor alone, or a window's upper end, is therefore no sign that it's stable. In the other limit, if its carbon can also become graphite with no barrier, which may be too easy, the precursor alone first goes on depositing at 50 °C in rev-vdW-DF2. Only bare C atoms and chains become graphite, so any other fragments can jam the face, and delay that by over 100 K. In rev-vdW-DF2 at 50 to 175 °C a dose converts or removes nearly all of the main solid in the one layer within reach, so with a deeper reach it might go on. Near or below the simulated amounts of Ni* and O*, DFT's layers rebuild the face or react, so their saturation is unsure, and a real face may go on reacting."}, {"member": "Ni(EtCp)2", "note": "None up to 923 K in rev-vdW-DF2, r²SCAN+rVV10, optB88-vdW and RPBE. In rev-vdW-DF2 and optB88-vdW it may lie at a temperature above 673 K whose equations couldn't be integrated. Any metal from the precursor by itself grows at this compound face's rates, though it would soon cover the face, so such growth may be false. The precursor's carbon has no sink in the model's main runs, so any that stays shuts the face, and limits the growth by assumption. A lack of deposition by the precursor alone, or a window's upper end, is therefore no sign that it's stable. In the other limit, if its carbon can also become graphite with no barrier, which may be too easy, the precursor alone first goes on depositing at 400 °C in rev-vdW-DF2. Only bare C atoms and chains become graphite, so any other fragments can jam the face, and delay that by over 100 K. Growth counts as self-limited at 350 °C in optB88-vdW, though it's unlimited at a lower temperature. Only thresholds tell the two apart, so it may still rise in step with the dose. At 375 to 400 °C in rev-vdW-DF2 the cycles don't settle, but swing, and their mean is given. Such swings need the model's uniform layer, and may not be real."}, {"member": "Ni(Me-amd)2", "note": "None up to 923 K in rev-vdW-DF2, r²SCAN+rVV10, optB88-vdW and RPBE. The cycles already deposit from 348 K in rev-vdW-DF2 (solid Si3N4) and 398 K in RPBE (solid Si3N4), and only the favouring of that solid keeps this from counting. How much of it would form wasn't calculated. Any metal from the precursor by itself grows at this compound face's rates, though it would soon cover the face, so such growth may be false. As the precursor lands, a ligand already lets go of much of its hold on the metal, so its binding includes that, and its first barriers aren't those of the whole molecule. Whether a search finds such a form is partly chance, and can make similar precursors' binding differ by over 2 eV. The precursor's carbon has no sink in the model's main runs, so any that stays shuts the face, and limits the growth by assumption. A lack of deposition by the precursor alone, or a window's upper end, is therefore no sign that it's stable. In the other limit, if its carbon can also become graphite with no barrier, which may be too easy, the precursor alone first goes on depositing at 175 °C in rev-vdW-DF2. Only bare C atoms and chains become graphite, so any other fragments can jam the face, and delay that by over 100 K. Growth counts as self-limited at 225 °C in optB88-vdW, though it's unlimited at a lower temperature. Only thresholds tell the two apart, so it may still rise in step with the dose. At 100 °C in optB88-vdW the cycles don't settle, but swing, and their mean is given. Such swings need the model's uniform layer, and may not be real. In rev-vdW-DF2 at 200 to 250 and 350 to 375 °C a dose converts or removes nearly all of the main solid in the one layer within reach, so with a deeper reach it might go on. Near or below the simulated amounts of Ni*, DFT's layers rebuild the face or react, so their saturation is unsure, and a real face may go on reacting."}, {"member": "Ni(PF3)4", "note": "None up to 923 K in rev-vdW-DF2, r²SCAN+rVV10, optB88-vdW and RPBE. "}, {"member": "Ni(acac)2", "note": "None up to 923 K in rev-vdW-DF2, r²SCAN+rVV10, optB88-vdW and RPBE. As the precursor lands, a ligand already lets go of much of its hold on the metal, so its binding includes that, and its first barriers aren't those of the whole molecule. Whether a search finds such a form is partly chance, and can make similar precursors' binding differ by over 2 eV. The precursor's carbon has no sink in the model's main runs, so any that stays shuts the face, and limits the growth by assumption. A lack of deposition by the precursor alone, or a window's upper end, is therefore no sign that it's stable. In the other limit, if its carbon can also become graphite with no barrier, which may be too easy, the precursor alone still stops up to 650 °C in rev-vdW-DF2. Other residues, or fragments that don't reach bare C, can still shut the face, so that is no sign of stability either. Near or below the simulated amounts of O*, DFT's layers rebuild the face or react, so their saturation is unsure, and a real face may go on reacting."}, {"member": "Ni(dmap)2", "note": "None up to 923 K in rev-vdW-DF2, r²SCAN+rVV10 and optB88-vdW. With shared crowding, 773 K. How much of it would form wasn't calculated. Any metal from the precursor by itself grows at this compound face's rates, though it would soon cover the face, so such growth may be false. As the precursor lands, a ligand already lets go of much of its hold on the metal, so its binding includes that, and its first barriers aren't those of the whole molecule. Whether a search finds such a form is partly chance, and can make similar precursors' binding differ by over 2 eV. The precursor's carbon has no sink in the model's main runs, so any that stays shuts the face, and limits the growth by assumption. A lack of deposition by the precursor alone, or a window's upper end, is therefore no sign that it's stable. In the other limit, if its carbon can also become graphite with no barrier, which may be too easy, the precursor alone first goes on depositing at 200 °C in rev-vdW-DF2. Only bare C atoms and chains become graphite, so any other fragments can jam the face, and delay that by over 100 K. In rev-vdW-DF2 at 50 to 350 °C a dose converts or removes nearly all of the main solid in the one layer within reach, so with a deeper reach it might go on. Near or below the simulated amounts of Ni* and O*, DFT's layers rebuild the face or react, so their saturation is unsure, and a real face may go on reacting."}, {"member": "Ni(iPr-amd)2", "note": "None up to 923 K in rev-vdW-DF2, r²SCAN+rVV10, optB88-vdW and RPBE. Any metal from the precursor by itself grows at this compound face's rates, though it would soon cover the face, so such growth may be false. As the precursor lands, a ligand already lets go of much of its hold on the metal, so its binding includes that, and its first barriers aren't those of the whole molecule. Whether a search finds such a form is partly chance, and can make similar precursors' binding differ by over 2 eV. The precursor's carbon has no sink in the model's main runs, so any that stays shuts the face, and limits the growth by assumption. A lack of deposition by the precursor alone, or a window's upper end, is therefore no sign that it's stable. In the other limit, if its carbon can also become graphite with no barrier, which may be too easy, the precursor alone still stops up to 650 °C in rev-vdW-DF2. Other residues, or fragments that don't reach bare C, can still shut the face, so that is no sign of stability either. Near or below the simulated amounts of N*, DFT's layers rebuild the face or react, so their saturation is unsure, and a real face may go on reacting."}, {"member": "Ni(iPr-dad)2", "note": "None up to 923 K in rev-vdW-DF2, r²SCAN+rVV10, optB88-vdW and RPBE. Any metal from the precursor by itself grows at this compound face's rates, though it would soon cover the face, so such growth may be false. The precursor's carbon has no sink in the model's main runs, so any that stays shuts the face, and limits the growth by assumption. A lack of deposition by the precursor alone, or a window's upper end, is therefore no sign that it's stable. In the other limit, if its carbon can also become graphite with no barrier, which may be too easy, the precursor alone first goes on depositing at 625 °C in rev-vdW-DF2. Only bare C atoms and chains become graphite, so any other fragments can jam the face, and delay that by over 100 K. Growth counts as self-limited at 225 °C in RPBE, though it's unlimited at a lower temperature. Only thresholds tell the two apart, so it may still rise in step with the dose. Near or below the simulated amounts of N*, DFT's layers rebuild the face or react, so their saturation is unsure, and a real face may go on reacting."}, {"member": "Ni(tmeda)Cl2", "note": "None up to 923 K in rev-vdW-DF2. Perhaps lower in r²SCAN+rVV10 and optB88-vdW. At 50 °C in r²SCAN+rVV10; 75 °C in optB88-vdW; 225 °C in RPBE the deposit's ratio of Si to Ni is over an eighth off 1, so some or all of it is another silicide or the metal, though it counts as NiSi. Any metal from the precursor by itself grows at this compound face's rates, though it would soon cover the face, so such growth may be false. The precursor's carbon has no sink in the model's main runs, so any that stays shuts the face, and limits the growth by assumption. A lack of deposition by the precursor alone, or a window's upper end, is therefore no sign that it's stable. Only bare C atoms and chains become graphite, so any other fragments can jam the face, and delay that by over 100 K. Each functional takes free Ni(tmeda)Cl2 at its own lowest spin, with 0 unpaired electrons in rev-vdW-DF2, but 2 in r²SCAN+rVV10 and 2 in RPBE. On the face they all began from rev-vdW-DF2's spin, so one that favours another may bind it too weakly, by up to several tenths of an eV. In rev-vdW-DF2 at 50 to 400 °C a dose converts or removes nearly all of the main solid in the one layer within reach, so with a deeper reach it might go on. Near or below the simulated amounts of Ni*, DFT's layers rebuild the face or react, so their saturation is unsure, and a real face may go on reacting.", "RPBE": 448.0}, {"member": "NiCl2", "note": "None up to 923 K in rev-vdW-DF2. Perhaps lower in r²SCAN+rVV10 and optB88-vdW. At 75 °C in optB88-vdW; 75 and 125 to 150 °C in RPBE the deposit's ratio of Si to Ni is over an eighth off 1, so some or all of it is another silicide or the metal, though it counts as NiSi. For this halide the functionals may err downhill. rev-vdW-DF2's enthalpy of NiCl2(g) → Ni(s) + Cl2(g) at 25 °C is 0.29 eV, 63% under CCSD(T)'s 0.78 (which uses the metal's measured sublimation), and optB88-vdW's is near it. So their growth, above all by the precursor alone, may be false or begin too cold. Any metal from the precursor by itself grows at this compound face's rates, though it would soon cover the face, so such growth may be false. In rev-vdW-DF2 NiCl2's dose is over 10,000 times its vapour pressure at 50 to 275 °C, so it would probably just condense there. The model doesn't let it, so any growth there may be false. In rev-vdW-DF2 at 50 to 400 °C a dose converts or removes nearly all of the main solid in the one layer within reach, so with a deeper reach it might go on. Near or below the simulated amounts of Ni*, DFT's layers rebuild the face or react, so their saturation is unsure, and a real face may go on reacting.", "RPBE": 348.0}, {"member": "NiCp(NO)", "note": "None up to 923 K in rev-vdW-DF2, r²SCAN+rVV10, optB88-vdW and RPBE. Any metal from the precursor by itself grows at this compound face's rates, though it would soon cover the face, so such growth may be false. The precursor's carbon has no sink in the model's main runs, so any that stays shuts the face, and limits the growth by assumption. A lack of deposition by the precursor alone, or a window's upper end, is therefore no sign that it's stable. In the other limit, if its carbon can also become graphite with no barrier, which may be too easy, the precursor alone still stops up to 650 °C in rev-vdW-DF2. Other residues, or fragments that don't reach bare C, can still shut the face, so that is no sign of stability either."}, {"member": "NiCp2", "note": "None up to 923 K in rev-vdW-DF2, r²SCAN+rVV10, optB88-vdW and RPBE. Any metal from the precursor by itself grows at this compound face's rates, though it would soon cover the face, so such growth may be false. The precursor's carbon has no sink in the model's main runs, so any that stays shuts the face, and limits the growth by assumption. A lack of deposition by the precursor alone, or a window's upper end, is therefore no sign that it's stable. In the other limit, if its carbon can also become graphite with no barrier, which may be too easy, the precursor alone first goes on depositing at 375 °C in rev-vdW-DF2. Only bare C atoms and chains become graphite, so any other fragments can jam the face, and delay that by over 100 K. Growth counts as self-limited at 600 to 650 °C in rev-vdW-DF2; 475 and 600 to 650 °C in optB88-vdW, though it's unlimited at a lower temperature. Only thresholds tell the two apart, so it may still rise in step with the dose. "}]}, {"quantity": "the lowest temperature at which the precursor by itself goes on depositing its metal, or a carbide, nitride, oxide or phosphide of it, in K", "methods_and_checks": ["Our own mean-field simulations of thermal ALD on one face of the film, every 25 °C from 50 to 650 °C, with rate constants from plane-wave DFT: rev-vdW-DF2's structures and vibrations, and each functional's single points. Doses are 10 Pa of the precursor for 2 s and 100 Pa of each co-reactant for 10 s. optB88-vdW is close kin to rev-vdW-DF2, and RPBE has no dispersion, which can give a molecule a false barrier to landing. The model has only the film's own surface and buries free carbon only where a quantity says so, so it can miss the decomposition that ends a real window. It assumes that by-products never return, so that an uphill cycle can run, that a dose of Si or B limits itself, and that just one layer of a compound film can react in a cycle, and mixes freely. It also assumes that H and a co-reactant's own species don't crowd the precursor's, though in DFT's layers they do. Many windows rest on that, so a note gives rev-vdW-DF2's value with shared crowding where it differs. Each cycle has its own list of steps, whose choice can change a carbon-bearing precursor's growth hundreds of times, and decide whether there is any. A full layer can jam, since a step's products need their whole size in it, which can give a false lack of growth. Growth can be very sensitive to those sizes: making one residue 7% smaller cut one cycle's a hundredfold, and giving fragments that differ only in H their own sizes, in place of one, moved some onsets by over 200 K, in several functionals alike. Growth counts as the film's where it's near its composition, the precursor doesn't go on depositing with its residues, and no one foreign solid stays favoured, with over one atom a nm² of its foreign elements on the face, through all the doses (in unlimited growth, the precursor's) of the last cycle, or of most of the last ones where they swing. One usually is after some dose, so a real film may be impure. Growth doesn't count as self-limited where a longer dose of the precursor, or of a co-reactant with Al or Zn, was found to raise the deposit steeply, to several layers. All four functionals put every checked deposition from a halide, a carbonyl or RuO4 too far uphill, by about half of its enthalpy's mean size, so a lack of growth, or etching, may be false even where they agree. This model missed our pass mark against published processes (70% of each outcome right, and temperatures within 50 K, better than guessing their median and 75% in order). So did an earlier version, whose cases guided its changes. It ran at its own doses, on flat faces, and is fitted to no case, but wasn't built blind to any. Growth counted, self-limited or not, at any temperature that the paper tried, unless one foreign solid stayed favoured. The figures are rev-vdW-DF2's. Its new cases are too few for a pass. Of 6 processes that grew the metal, it grew it in 3, but all of those are just old cases with one more dose. In 6 that grew an oxide or a nitride, it grew no metal, but nothing else either. For 7 precursors, its temperatures of decomposition were a mean 219 K from the published ones (42% of the absolute temperature; +162 K with its sign), or 120 K (23%; +40 K) if their carbon can become graphite, against 85 K for guessing their median. Many of the published ones are only upper bounds, and one is disputed. On the old cases, which are no test of the changes, it grew the metal in 19 of the 24 that did (RPBE in 4, and rev-vdW-DF2 in 2 if every adsorbate crowds every other), and wrongly in 3 of the 11 that didn't. It was off by 78 K (16%; +58 K) in 18 lowest reported temperatures of growth, against 47 K for guessing, and by 267 K (50%; +255 K) in 8 of decomposition, or 126 K (24%; +37 K) with graphite, against 86 K. Temperatures outside 50 to 650 °C count as those ends, and without graphite 9 of the 15 precursors didn't decompose below 650 °C. Most of the processes that grew the metal burn the ligands of Ru, Rh or Ir, and none confirms the model's growth from a chloride, or of a silicide or an aluminide. The model also missed our pass mark on published processes for Co, Cu, Ni, Pt, W and four nitrides, with no silicide or aluminide among them. They were listed beforehand, but the model was then changed after runs on closely related cycles, and a few weren't calculated. In rev-vdW-DF2 it grew the metal in 13 of 15 that did (7 if every adsorbate crowds every other, and 4 in RPBE), though two of those were only a Cu precursor's own decomposition. The count stayed at 13 until more of nitrogen's steps were added, which made it 14, but that came after these results had been seen, so the gain is no test. It grew the metal in just 2 of 12 more that had been set aside as poorer tests. It grew a conducting nitride in 2 of 10 that did, and only from 450 °C. Of 28 that gave an oxide, another nitride or nothing, it wrongly grew the conductor in 11 (4 with that crowding), and nothing in 14. With O₂ or O₃ as the only co-reactant, all 12 processes of Co, Cu, Ni and W really gave oxides, but it gave the metal in 7. It was off by a mean 122 K (23% of the absolute temperature; +89 K with its sign) in 11 lowest reported temperatures of growth, most of all on the nitrides, against 79 K for guessing their median. In 11 temperatures of decomposition, many only bounds and none on Cu or Ni, it was off by 264 K (51%; +264 K), or 135 K (26%; +84 K) with graphite, against 66 K. Those figures count as 650 °C the 2 that didn't grow below that, and the 7 that didn't decompose (1 with graphite)."], "members": [{"member": "Ni(CH2CHCH2)2", "note": "Any metal from the precursor by itself grows at this compound face's rates, though it would soon cover the face, so such growth may be false. As the precursor lands, a ligand already lets go of much of its hold on the metal, so its binding includes that, and its first barriers aren't those of the whole molecule. Whether a search finds such a form is partly chance, and can make similar precursors' binding differ by over 2 eV. The precursor's carbon has no sink in the model's main runs, so any that stays shuts the face, and limits the growth by assumption. A lack of deposition by the precursor alone, or a window's upper end, is therefore no sign that it's stable. In the other limit, if its carbon can also become graphite with no barrier, which may be too easy, the precursor alone first goes on depositing at 150 °C in rev-vdW-DF2. Only bare C atoms and chains become graphite, so any other fragments can jam the face, and delay that by over 100 K. Near or below the simulated amounts of Ni*, DFT's layers rebuild the face or react, so their saturation is unsure, and a real face may go on reacting.", "rev-vdW-DF2": 448.0, "r²SCAN+rVV10": 498.0}, {"member": "Ni(CH2CHCH2)Cp", "note": "With shared crowding, 598 K. Any metal from the precursor by itself grows at this compound face's rates, though it would soon cover the face, so such growth may be false. As the precursor lands, a ligand already lets go of much of its hold on the metal, so its binding includes that, and its first barriers aren't those of the whole molecule. Whether a search finds such a form is partly chance, and can make similar precursors' binding differ by over 2 eV. The precursor's carbon has no sink in the model's main runs, so any that stays shuts the face, and limits the growth by assumption. A lack of deposition by the precursor alone, or a window's upper end, is therefore no sign that it's stable. In the other limit, if its carbon can also become graphite with no barrier, which may be too easy, the precursor alone first goes on depositing at 175 °C in rev-vdW-DF2. Only bare C atoms and chains become graphite, so any other fragments can jam the face, and delay that by over 100 K. Near or below the simulated amounts of Ni*, DFT's layers rebuild the face or react, so their saturation is unsure, and a real face may go on reacting.", "rev-vdW-DF2": 798.0, "r²SCAN+rVV10": 873.0, "optB88-vdW": 773.0, "RPBE": 548.0}, {"member": "Ni(CO)4", "note": "Perhaps lower in rev-vdW-DF2 and optB88-vdW. Any metal from the precursor by itself grows at this compound face's rates, though it would soon cover the face, so such growth may be false. The precursor's carbon has no sink in the model's main runs, so any that stays shuts the face, and limits the growth by assumption. A lack of deposition by the precursor alone, or a window's upper end, is therefore no sign that it's stable. In the other limit, if its carbon can also become graphite with no barrier, which may be too easy, the precursor alone first goes on depositing at 50 °C in rev-vdW-DF2. Only bare C atoms and chains become graphite, so any other fragments can jam the face, and delay that by over 100 K. Near or below the simulated amounts of Ni* and O*, DFT's layers rebuild the face or react, so their saturation is unsure, and a real face may go on reacting.", "r²SCAN+rVV10": 348.0, "RPBE": 598.0}, {"member": "Ni(EtCp)2", "note": "No temperature can be given in r²SCAN+rVV10 and RPBE. With shared crowding, 448 K. Any metal from the precursor by itself grows at this compound face's rates, though it would soon cover the face, so such growth may be false. The precursor's carbon has no sink in the model's main runs, so any that stays shuts the face, and limits the growth by assumption. A lack of deposition by the precursor alone, or a window's upper end, is therefore no sign that it's stable. In the other limit, if its carbon can also become graphite with no barrier, which may be too easy, the precursor alone first goes on depositing at 400 °C in rev-vdW-DF2. Only bare C atoms and chains become graphite, so any other fragments can jam the face, and delay that by over 100 K.", "rev-vdW-DF2": 723.0}, {"member": "Ni(Me-amd)2", "note": "Any metal from the precursor by itself grows at this compound face's rates, though it would soon cover the face, so such growth may be false. As the precursor lands, a ligand already lets go of much of its hold on the metal, so its binding includes that, and its first barriers aren't those of the whole molecule. Whether a search finds such a form is partly chance, and can make similar precursors' binding differ by over 2 eV. The precursor's carbon has no sink in the model's main runs, so any that stays shuts the face, and limits the growth by assumption. A lack of deposition by the precursor alone, or a window's upper end, is therefore no sign that it's stable. In the other limit, if its carbon can also become graphite with no barrier, which may be too easy, the precursor alone first goes on depositing at 175 °C in rev-vdW-DF2. Only bare C atoms and chains become graphite, so any other fragments can jam the face, and delay that by over 100 K. Near or below the simulated amounts of Ni*, DFT's layers rebuild the face or react, so their saturation is unsure, and a real face may go on reacting.", "rev-vdW-DF2": 448.0, "optB88-vdW": 448.0, "RPBE": 423.0}, {"member": "Ni(PF3)4", "note": "None up to 923 K in rev-vdW-DF2, r²SCAN+rVV10, optB88-vdW and RPBE. "}, {"member": "Ni(acac)2", "note": "No temperature can be given in rev-vdW-DF2, r²SCAN+rVV10, optB88-vdW and RPBE. As the precursor lands, a ligand already lets go of much of its hold on the metal, so its binding includes that, and its first barriers aren't those of the whole molecule. Whether a search finds such a form is partly chance, and can make similar precursors' binding differ by over 2 eV. The precursor's carbon has no sink in the model's main runs, so any that stays shuts the face, and limits the growth by assumption. A lack of deposition by the precursor alone, or a window's upper end, is therefore no sign that it's stable. In the other limit, if its carbon can also become graphite with no barrier, which may be too easy, the precursor alone still stops up to 650 °C in rev-vdW-DF2. Other residues, or fragments that don't reach bare C, can still shut the face, so that is no sign of stability either. Near or below the simulated amounts of O*, DFT's layers rebuild the face or react, so their saturation is unsure, and a real face may go on reacting."}, {"member": "Ni(dmap)2", "note": "Any metal from the precursor by itself grows at this compound face's rates, though it would soon cover the face, so such growth may be false. As the precursor lands, a ligand already lets go of much of its hold on the metal, so its binding includes that, and its first barriers aren't those of the whole molecule. Whether a search finds such a form is partly chance, and can make similar precursors' binding differ by over 2 eV. The precursor's carbon has no sink in the model's main runs, so any that stays shuts the face, and limits the growth by assumption. A lack of deposition by the precursor alone, or a window's upper end, is therefore no sign that it's stable. In the other limit, if its carbon can also become graphite with no barrier, which may be too easy, the precursor alone first goes on depositing at 200 °C in rev-vdW-DF2. Only bare C atoms and chains become graphite, so any other fragments can jam the face, and delay that by over 100 K. Near or below the simulated amounts of Ni* and O*, DFT's layers rebuild the face or react, so their saturation is unsure, and a real face may go on reacting.", "r²SCAN+rVV10": 498.0, "RPBE": 498.0}, {"member": "Ni(iPr-amd)2", "note": "No temperature can be given in optB88-vdW and RPBE. With shared crowding, 623 K. Any metal from the precursor by itself grows at this compound face's rates, though it would soon cover the face, so such growth may be false. As the precursor lands, a ligand already lets go of much of its hold on the metal, so its binding includes that, and its first barriers aren't those of the whole molecule. Whether a search finds such a form is partly chance, and can make similar precursors' binding differ by over 2 eV. The precursor's carbon has no sink in the model's main runs, so any that stays shuts the face, and limits the growth by assumption. A lack of deposition by the precursor alone, or a window's upper end, is therefore no sign that it's stable. In the other limit, if its carbon can also become graphite with no barrier, which may be too easy, the precursor alone still stops up to 650 °C in rev-vdW-DF2. Other residues, or fragments that don't reach bare C, can still shut the face, so that is no sign of stability either. Near or below the simulated amounts of N*, DFT's layers rebuild the face or react, so their saturation is unsure, and a real face may go on reacting.", "rev-vdW-DF2": 873.0, "r²SCAN+rVV10": 923.0}, {"member": "Ni(iPr-dad)2", "note": "With shared crowding, none. Any metal from the precursor by itself grows at this compound face's rates, though it would soon cover the face, so such growth may be false. The precursor's carbon has no sink in the model's main runs, so any that stays shuts the face, and limits the growth by assumption. A lack of deposition by the precursor alone, or a window's upper end, is therefore no sign that it's stable. In the other limit, if its carbon can also become graphite with no barrier, which may be too easy, the precursor alone first goes on depositing at 625 °C in rev-vdW-DF2. Only bare C atoms and chains become graphite, so any other fragments can jam the face, and delay that by over 100 K. Near or below the simulated amounts of N*, DFT's layers rebuild the face or react, so their saturation is unsure, and a real face may go on reacting.", "r²SCAN+rVV10": 823.0, "optB88-vdW": 873.0}, {"member": "Ni(tmeda)Cl2", "note": "Any metal from the precursor by itself grows at this compound face's rates, though it would soon cover the face, so such growth may be false. The precursor's carbon has no sink in the model's main runs, so any that stays shuts the face, and limits the growth by assumption. A lack of deposition by the precursor alone, or a window's upper end, is therefore no sign that it's stable. Only bare C atoms and chains become graphite, so any other fragments can jam the face, and delay that by over 100 K. Each functional takes free Ni(tmeda)Cl2 at its own lowest spin, with 0 unpaired electrons in rev-vdW-DF2, but 2 in r²SCAN+rVV10 and 2 in RPBE. On the face they all began from rev-vdW-DF2's spin, so one that favours another may bind it too weakly, by up to several tenths of an eV. Near or below the simulated amounts of Ni*, DFT's layers rebuild the face or react, so their saturation is unsure, and a real face may go on reacting."}, {"member": "NiCl2", "note": "For this halide the functionals may err downhill. rev-vdW-DF2's enthalpy of NiCl2(g) → Ni(s) + Cl2(g) at 25 °C is 0.29 eV, 63% under CCSD(T)'s 0.78 (which uses the metal's measured sublimation), and optB88-vdW's is near it. So their growth, above all by the precursor alone, may be false or begin too cold. Any metal from the precursor by itself grows at this compound face's rates, though it would soon cover the face, so such growth may be false. In rev-vdW-DF2 NiCl2's dose is over 10,000 times its vapour pressure at 50 to 275 °C, so it would probably just condense there. The model doesn't let it, so any growth there may be false. Near or below the simulated amounts of Ni*, DFT's layers rebuild the face or react, so their saturation is unsure, and a real face may go on reacting.", "rev-vdW-DF2": 448.0, "r²SCAN+rVV10": 923.0, "optB88-vdW": 498.0, "RPBE": 898.0}, {"member": "NiCp(NO)", "note": "Any metal from the precursor by itself grows at this compound face's rates, though it would soon cover the face, so such growth may be false. The precursor's carbon has no sink in the model's main runs, so any that stays shuts the face, and limits the growth by assumption. A lack of deposition by the precursor alone, or a window's upper end, is therefore no sign that it's stable. In the other limit, if its carbon can also become graphite with no barrier, which may be too easy, the precursor alone still stops up to 650 °C in rev-vdW-DF2. Other residues, or fragments that don't reach bare C, can still shut the face, so that is no sign of stability either.", "rev-vdW-DF2": 823.0, "r²SCAN+rVV10": 873.0, "optB88-vdW": 823.0, "RPBE": 823.0}, {"member": "NiCp2", "note": "No temperature can be given in r²SCAN+rVV10 and RPBE. Any metal from the precursor by itself grows at this compound face's rates, though it would soon cover the face, so such growth may be false. The precursor's carbon has no sink in the model's main runs, so any that stays shuts the face, and limits the growth by assumption. A lack of deposition by the precursor alone, or a window's upper end, is therefore no sign that it's stable. In the other limit, if its carbon can also become graphite with no barrier, which may be too easy, the precursor alone first goes on depositing at 375 °C in rev-vdW-DF2. Only bare C atoms and chains become graphite, so any other fragments can jam the face, and delay that by over 100 K.", "rev-vdW-DF2": 723.0, "optB88-vdW": 723.0}]}, {"quantity": "the lowest temperature at which one dose of the precursor by itself leaves a C atom a nm² in broken ligands, in K", "methods_and_checks": ["Our own mean-field simulations of thermal ALD on one face of the film, every 25 °C from 50 to 650 °C, with rate constants from plane-wave DFT: rev-vdW-DF2's structures and vibrations, and each functional's single points. Doses are 10 Pa of the precursor for 2 s and 100 Pa of each co-reactant for 10 s. optB88-vdW is close kin to rev-vdW-DF2, and RPBE has no dispersion, which can give a molecule a false barrier to landing. The model has only the film's own surface and buries free carbon only where a quantity says so, so it can miss the decomposition that ends a real window. It assumes that by-products never return, so that an uphill cycle can run, that a dose of Si or B limits itself, and that just one layer of a compound film can react in a cycle, and mixes freely. It also assumes that H and a co-reactant's own species don't crowd the precursor's, though in DFT's layers they do. Many windows rest on that, so a note gives rev-vdW-DF2's value with shared crowding where it differs. Each cycle has its own list of steps, whose choice can change a carbon-bearing precursor's growth hundreds of times, and decide whether there is any. A full layer can jam, since a step's products need their whole size in it, which can give a false lack of growth. Growth can be very sensitive to those sizes: making one residue 7% smaller cut one cycle's a hundredfold, and giving fragments that differ only in H their own sizes, in place of one, moved some onsets by over 200 K, in several functionals alike. Growth counts as the film's where it's near its composition, the precursor doesn't go on depositing with its residues, and no one foreign solid stays favoured, with over one atom a nm² of its foreign elements on the face, through all the doses (in unlimited growth, the precursor's) of the last cycle, or of most of the last ones where they swing. One usually is after some dose, so a real film may be impure. Growth doesn't count as self-limited where a longer dose of the precursor, or of a co-reactant with Al or Zn, was found to raise the deposit steeply, to several layers. All four functionals put every checked deposition from a halide, a carbonyl or RuO4 too far uphill, by about half of its enthalpy's mean size, so a lack of growth, or etching, may be false even where they agree. This model missed our pass mark against published processes (70% of each outcome right, and temperatures within 50 K, better than guessing their median and 75% in order). So did an earlier version, whose cases guided its changes. It ran at its own doses, on flat faces, and is fitted to no case, but wasn't built blind to any. Growth counted, self-limited or not, at any temperature that the paper tried, unless one foreign solid stayed favoured. The figures are rev-vdW-DF2's. Its new cases are too few for a pass. Of 6 processes that grew the metal, it grew it in 3, but all of those are just old cases with one more dose. In 6 that grew an oxide or a nitride, it grew no metal, but nothing else either. For 7 precursors, its temperatures of decomposition were a mean 219 K from the published ones (42% of the absolute temperature; +162 K with its sign), or 120 K (23%; +40 K) if their carbon can become graphite, against 85 K for guessing their median. Many of the published ones are only upper bounds, and one is disputed. On the old cases, which are no test of the changes, it grew the metal in 19 of the 24 that did (RPBE in 4, and rev-vdW-DF2 in 2 if every adsorbate crowds every other), and wrongly in 3 of the 11 that didn't. It was off by 78 K (16%; +58 K) in 18 lowest reported temperatures of growth, against 47 K for guessing, and by 267 K (50%; +255 K) in 8 of decomposition, or 126 K (24%; +37 K) with graphite, against 86 K. Temperatures outside 50 to 650 °C count as those ends, and without graphite 9 of the 15 precursors didn't decompose below 650 °C. Most of the processes that grew the metal burn the ligands of Ru, Rh or Ir, and none confirms the model's growth from a chloride, or of a silicide or an aluminide. The model also missed our pass mark on published processes for Co, Cu, Ni, Pt, W and four nitrides, with no silicide or aluminide among them. They were listed beforehand, but the model was then changed after runs on closely related cycles, and a few weren't calculated. In rev-vdW-DF2 it grew the metal in 13 of 15 that did (7 if every adsorbate crowds every other, and 4 in RPBE), though two of those were only a Cu precursor's own decomposition. The count stayed at 13 until more of nitrogen's steps were added, which made it 14, but that came after these results had been seen, so the gain is no test. It grew the metal in just 2 of 12 more that had been set aside as poorer tests. It grew a conducting nitride in 2 of 10 that did, and only from 450 °C. Of 28 that gave an oxide, another nitride or nothing, it wrongly grew the conductor in 11 (4 with that crowding), and nothing in 14. With O₂ or O₃ as the only co-reactant, all 12 processes of Co, Cu, Ni and W really gave oxides, but it gave the metal in 7. It was off by a mean 122 K (23% of the absolute temperature; +89 K with its sign) in 11 lowest reported temperatures of growth, most of all on the nitrides, against 79 K for guessing their median. In 11 temperatures of decomposition, many only bounds and none on Cu or Ni, it was off by 264 K (51%; +264 K), or 135 K (26%; +84 K) with graphite, against 66 K. Those figures count as 650 °C the 2 that didn't grow below that, and the 7 that didn't decompose (1 with graphite)."], "members": [{"member": "Ni(CH2CHCH2)2", "note": "Perhaps lower in rev-vdW-DF2, r²SCAN+rVV10, optB88-vdW and RPBE. With shared crowding, 373 K. Any metal from the precursor by itself grows at this compound face's rates, though it would soon cover the face, so such growth may be false. As the precursor lands, a ligand already lets go of much of its hold on the metal, so its binding includes that, and its first barriers aren't those of the whole molecule. Whether a search finds such a form is partly chance, and can make similar precursors' binding differ by over 2 eV. The precursor's carbon has no sink in the model's main runs, so any that stays shuts the face, and limits the growth by assumption. A lack of deposition by the precursor alone, or a window's upper end, is therefore no sign that it's stable. In the other limit, if its carbon can also become graphite with no barrier, which may be too easy, the precursor alone first goes on depositing at 150 °C in rev-vdW-DF2. Only bare C atoms and chains become graphite, so any other fragments can jam the face, and delay that by over 100 K. Near or below the simulated amounts of Ni*, DFT's layers rebuild the face or react, so their saturation is unsure, and a real face may go on reacting."}, {"member": "Ni(CH2CHCH2)Cp", "note": "Perhaps lower in rev-vdW-DF2, r²SCAN+rVV10, optB88-vdW and RPBE. With shared crowding, 348 K. Any metal from the precursor by itself grows at this compound face's rates, though it would soon cover the face, so such growth may be false. As the precursor lands, a ligand already lets go of much of its hold on the metal, so its binding includes that, and its first barriers aren't those of the whole molecule. Whether a search finds such a form is partly chance, and can make similar precursors' binding differ by over 2 eV. The precursor's carbon has no sink in the model's main runs, so any that stays shuts the face, and limits the growth by assumption. A lack of deposition by the precursor alone, or a window's upper end, is therefore no sign that it's stable. In the other limit, if its carbon can also become graphite with no barrier, which may be too easy, the precursor alone first goes on depositing at 175 °C in rev-vdW-DF2. Only bare C atoms and chains become graphite, so any other fragments can jam the face, and delay that by over 100 K. Near or below the simulated amounts of Ni*, DFT's layers rebuild the face or react, so their saturation is unsure, and a real face may go on reacting."}, {"member": "Ni(CO)4", "note": "None up to 923 K in RPBE. With shared crowding, none. Any metal from the precursor by itself grows at this compound face's rates, though it would soon cover the face, so such growth may be false. The precursor's carbon has no sink in the model's main runs, so any that stays shuts the face, and limits the growth by assumption. A lack of deposition by the precursor alone, or a window's upper end, is therefore no sign that it's stable. In the other limit, if its carbon can also become graphite with no barrier, which may be too easy, the precursor alone first goes on depositing at 50 °C in rev-vdW-DF2. Only bare C atoms and chains become graphite, so any other fragments can jam the face, and delay that by over 100 K. Near or below the simulated amounts of Ni* and O*, DFT's layers rebuild the face or react, so their saturation is unsure, and a real face may go on reacting.", "r²SCAN+rVV10": 848.0, "optB88-vdW": 823.0}, {"member": "Ni(EtCp)2", "note": "None up to 923 K in RPBE. Perhaps lower in rev-vdW-DF2, r²SCAN+rVV10 and optB88-vdW. Any metal from the precursor by itself grows at this compound face's rates, though it would soon cover the face, so such growth may be false. The precursor's carbon has no sink in the model's main runs, so any that stays shuts the face, and limits the growth by assumption. A lack of deposition by the precursor alone, or a window's upper end, is therefore no sign that it's stable. In the other limit, if its carbon can also become graphite with no barrier, which may be too easy, the precursor alone first goes on depositing at 400 °C in rev-vdW-DF2. Only bare C atoms and chains become graphite, so any other fragments can jam the face, and delay that by over 100 K."}, {"member": "Ni(Me-amd)2", "note": "Perhaps lower in rev-vdW-DF2, r²SCAN+rVV10, optB88-vdW and RPBE. With shared crowding, 348 K. Any metal from the precursor by itself grows at this compound face's rates, though it would soon cover the face, so such growth may be false. As the precursor lands, a ligand already lets go of much of its hold on the metal, so its binding includes that, and its first barriers aren't those of the whole molecule. Whether a search finds such a form is partly chance, and can make similar precursors' binding differ by over 2 eV. The precursor's carbon has no sink in the model's main runs, so any that stays shuts the face, and limits the growth by assumption. A lack of deposition by the precursor alone, or a window's upper end, is therefore no sign that it's stable. In the other limit, if its carbon can also become graphite with no barrier, which may be too easy, the precursor alone first goes on depositing at 175 °C in rev-vdW-DF2. Only bare C atoms and chains become graphite, so any other fragments can jam the face, and delay that by over 100 K. Near or below the simulated amounts of Ni*, DFT's layers rebuild the face or react, so their saturation is unsure, and a real face may go on reacting."}, {"member": "Ni(acac)2", "note": "Perhaps lower in rev-vdW-DF2, r²SCAN+rVV10, optB88-vdW and RPBE. With shared crowding, 398 K. As the precursor lands, a ligand already lets go of much of its hold on the metal, so its binding includes that, and its first barriers aren't those of the whole molecule. Whether a search finds such a form is partly chance, and can make similar precursors' binding differ by over 2 eV. The precursor's carbon has no sink in the model's main runs, so any that stays shuts the face, and limits the growth by assumption. A lack of deposition by the precursor alone, or a window's upper end, is therefore no sign that it's stable. In the other limit, if its carbon can also become graphite with no barrier, which may be too easy, the precursor alone still stops up to 650 °C in rev-vdW-DF2. Other residues, or fragments that don't reach bare C, can still shut the face, so that is no sign of stability either. Near or below the simulated amounts of O*, DFT's layers rebuild the face or react, so their saturation is unsure, and a real face may go on reacting."}, {"member": "Ni(dmap)2", "note": "Perhaps lower in rev-vdW-DF2, r²SCAN+rVV10, optB88-vdW and RPBE. With shared crowding, 398 K. Any metal from the precursor by itself grows at this compound face's rates, though it would soon cover the face, so such growth may be false. As the precursor lands, a ligand already lets go of much of its hold on the metal, so its binding includes that, and its first barriers aren't those of the whole molecule. Whether a search finds such a form is partly chance, and can make similar precursors' binding differ by over 2 eV. The precursor's carbon has no sink in the model's main runs, so any that stays shuts the face, and limits the growth by assumption. A lack of deposition by the precursor alone, or a window's upper end, is therefore no sign that it's stable. In the other limit, if its carbon can also become graphite with no barrier, which may be too easy, the precursor alone first goes on depositing at 200 °C in rev-vdW-DF2. Only bare C atoms and chains become graphite, so any other fragments can jam the face, and delay that by over 100 K. Near or below the simulated amounts of Ni* and O*, DFT's layers rebuild the face or react, so their saturation is unsure, and a real face may go on reacting."}, {"member": "Ni(iPr-amd)2", "note": "Perhaps lower in rev-vdW-DF2, r²SCAN+rVV10, optB88-vdW and RPBE. Any metal from the precursor by itself grows at this compound face's rates, though it would soon cover the face, so such growth may be false. As the precursor lands, a ligand already lets go of much of its hold on the metal, so its binding includes that, and its first barriers aren't those of the whole molecule. Whether a search finds such a form is partly chance, and can make similar precursors' binding differ by over 2 eV. The precursor's carbon has no sink in the model's main runs, so any that stays shuts the face, and limits the growth by assumption. A lack of deposition by the precursor alone, or a window's upper end, is therefore no sign that it's stable. In the other limit, if its carbon can also become graphite with no barrier, which may be too easy, the precursor alone still stops up to 650 °C in rev-vdW-DF2. Other residues, or fragments that don't reach bare C, can still shut the face, so that is no sign of stability either. Near or below the simulated amounts of N*, DFT's layers rebuild the face or react, so their saturation is unsure, and a real face may go on reacting."}, {"member": "Ni(iPr-dad)2", "note": "Perhaps lower in rev-vdW-DF2, r²SCAN+rVV10, optB88-vdW and RPBE. Any metal from the precursor by itself grows at this compound face's rates, though it would soon cover the face, so such growth may be false. The precursor's carbon has no sink in the model's main runs, so any that stays shuts the face, and limits the growth by assumption. A lack of deposition by the precursor alone, or a window's upper end, is therefore no sign that it's stable. In the other limit, if its carbon can also become graphite with no barrier, which may be too easy, the precursor alone first goes on depositing at 625 °C in rev-vdW-DF2. Only bare C atoms and chains become graphite, so any other fragments can jam the face, and delay that by over 100 K. Near or below the simulated amounts of N*, DFT's layers rebuild the face or react, so their saturation is unsure, and a real face may go on reacting."}, {"member": "Ni(tmeda)Cl2", "note": "None up to 923 K in rev-vdW-DF2 and RPBE. Any metal from the precursor by itself grows at this compound face's rates, though it would soon cover the face, so such growth may be false. The precursor's carbon has no sink in the model's main runs, so any that stays shuts the face, and limits the growth by assumption. A lack of deposition by the precursor alone, or a window's upper end, is therefore no sign that it's stable. Only bare C atoms and chains become graphite, so any other fragments can jam the face, and delay that by over 100 K. Each functional takes free Ni(tmeda)Cl2 at its own lowest spin, with 0 unpaired electrons in rev-vdW-DF2, but 2 in r²SCAN+rVV10 and 2 in RPBE. On the face they all began from rev-vdW-DF2's spin, so one that favours another may bind it too weakly, by up to several tenths of an eV. Near or below the simulated amounts of Ni*, DFT's layers rebuild the face or react, so their saturation is unsure, and a real face may go on reacting.", "optB88-vdW": 723.0}, {"member": "NiCp(NO)", "note": "Perhaps lower in rev-vdW-DF2, r²SCAN+rVV10, optB88-vdW and RPBE. With shared crowding, 498 K. Any metal from the precursor by itself grows at this compound face's rates, though it would soon cover the face, so such growth may be false. The precursor's carbon has no sink in the model's main runs, so any that stays shuts the face, and limits the growth by assumption. A lack of deposition by the precursor alone, or a window's upper end, is therefore no sign that it's stable. In the other limit, if its carbon can also become graphite with no barrier, which may be too easy, the precursor alone still stops up to 650 °C in rev-vdW-DF2. Other residues, or fragments that don't reach bare C, can still shut the face, so that is no sign of stability either."}, {"member": "NiCp2", "note": "None up to 923 K in RPBE. Perhaps lower in rev-vdW-DF2, r²SCAN+rVV10 and optB88-vdW. Any metal from the precursor by itself grows at this compound face's rates, though it would soon cover the face, so such growth may be false. The precursor's carbon has no sink in the model's main runs, so any that stays shuts the face, and limits the growth by assumption. A lack of deposition by the precursor alone, or a window's upper end, is therefore no sign that it's stable. In the other limit, if its carbon can also become graphite with no barrier, which may be too easy, the precursor alone first goes on depositing at 375 °C in rev-vdW-DF2. Only bare C atoms and chains become graphite, so any other fragments can jam the face, and delay that by over 100 K."}]}, {"quantity": "the lowest temperature at which the precursor by itself goes on depositing if its carbon can also become graphite with no barrier, in K", "methods_and_checks": ["Our own mean-field simulations of thermal ALD on one face of the film, every 25 °C from 50 to 650 °C, with rate constants from plane-wave DFT: rev-vdW-DF2's structures and vibrations, and each functional's single points. Doses are 10 Pa of the precursor for 2 s and 100 Pa of each co-reactant for 10 s. optB88-vdW is close kin to rev-vdW-DF2, and RPBE has no dispersion, which can give a molecule a false barrier to landing. The model has only the film's own surface and buries free carbon only where a quantity says so, so it can miss the decomposition that ends a real window. It assumes that by-products never return, so that an uphill cycle can run, that a dose of Si or B limits itself, and that just one layer of a compound film can react in a cycle, and mixes freely. It also assumes that H and a co-reactant's own species don't crowd the precursor's, though in DFT's layers they do. Many windows rest on that, so a note gives rev-vdW-DF2's value with shared crowding where it differs. Each cycle has its own list of steps, whose choice can change a carbon-bearing precursor's growth hundreds of times, and decide whether there is any. A full layer can jam, since a step's products need their whole size in it, which can give a false lack of growth. Growth can be very sensitive to those sizes: making one residue 7% smaller cut one cycle's a hundredfold, and giving fragments that differ only in H their own sizes, in place of one, moved some onsets by over 200 K, in several functionals alike. Growth counts as the film's where it's near its composition, the precursor doesn't go on depositing with its residues, and no one foreign solid stays favoured, with over one atom a nm² of its foreign elements on the face, through all the doses (in unlimited growth, the precursor's) of the last cycle, or of most of the last ones where they swing. One usually is after some dose, so a real film may be impure. Growth doesn't count as self-limited where a longer dose of the precursor, or of a co-reactant with Al or Zn, was found to raise the deposit steeply, to several layers. All four functionals put every checked deposition from a halide, a carbonyl or RuO4 too far uphill, by about half of its enthalpy's mean size, so a lack of growth, or etching, may be false even where they agree. This model missed our pass mark against published processes (70% of each outcome right, and temperatures within 50 K, better than guessing their median and 75% in order). So did an earlier version, whose cases guided its changes. It ran at its own doses, on flat faces, and is fitted to no case, but wasn't built blind to any. Growth counted, self-limited or not, at any temperature that the paper tried, unless one foreign solid stayed favoured. The figures are rev-vdW-DF2's. Its new cases are too few for a pass. Of 6 processes that grew the metal, it grew it in 3, but all of those are just old cases with one more dose. In 6 that grew an oxide or a nitride, it grew no metal, but nothing else either. For 7 precursors, its temperatures of decomposition were a mean 219 K from the published ones (42% of the absolute temperature; +162 K with its sign), or 120 K (23%; +40 K) if their carbon can become graphite, against 85 K for guessing their median. Many of the published ones are only upper bounds, and one is disputed. On the old cases, which are no test of the changes, it grew the metal in 19 of the 24 that did (RPBE in 4, and rev-vdW-DF2 in 2 if every adsorbate crowds every other), and wrongly in 3 of the 11 that didn't. It was off by 78 K (16%; +58 K) in 18 lowest reported temperatures of growth, against 47 K for guessing, and by 267 K (50%; +255 K) in 8 of decomposition, or 126 K (24%; +37 K) with graphite, against 86 K. Temperatures outside 50 to 650 °C count as those ends, and without graphite 9 of the 15 precursors didn't decompose below 650 °C. Most of the processes that grew the metal burn the ligands of Ru, Rh or Ir, and none confirms the model's growth from a chloride, or of a silicide or an aluminide. The model also missed our pass mark on published processes for Co, Cu, Ni, Pt, W and four nitrides, with no silicide or aluminide among them. They were listed beforehand, but the model was then changed after runs on closely related cycles, and a few weren't calculated. In rev-vdW-DF2 it grew the metal in 13 of 15 that did (7 if every adsorbate crowds every other, and 4 in RPBE), though two of those were only a Cu precursor's own decomposition. The count stayed at 13 until more of nitrogen's steps were added, which made it 14, but that came after these results had been seen, so the gain is no test. It grew the metal in just 2 of 12 more that had been set aside as poorer tests. It grew a conducting nitride in 2 of 10 that did, and only from 450 °C. Of 28 that gave an oxide, another nitride or nothing, it wrongly grew the conductor in 11 (4 with that crowding), and nothing in 14. With O₂ or O₃ as the only co-reactant, all 12 processes of Co, Cu, Ni and W really gave oxides, but it gave the metal in 7. It was off by a mean 122 K (23% of the absolute temperature; +89 K with its sign) in 11 lowest reported temperatures of growth, most of all on the nitrides, against 79 K for guessing their median. In 11 temperatures of decomposition, many only bounds and none on Cu or Ni, it was off by 264 K (51%; +264 K), or 135 K (26%; +84 K) with graphite, against 66 K. Those figures count as 650 °C the 2 that didn't grow below that, and the 7 that didn't decompose (1 with graphite)."], "members": [{"member": "Ni(CH2CHCH2)2", "note": "Any metal from the precursor by itself grows at this compound face's rates, though it would soon cover the face, so such growth may be false. As the precursor lands, a ligand already lets go of much of its hold on the metal, so its binding includes that, and its first barriers aren't those of the whole molecule. Whether a search finds such a form is partly chance, and can make similar precursors' binding differ by over 2 eV. The precursor's carbon has no sink in the model's main runs, so any that stays shuts the face, and limits the growth by assumption. A lack of deposition by the precursor alone, or a window's upper end, is therefore no sign that it's stable. In the other limit, if its carbon can also become graphite with no barrier, which may be too easy, the precursor alone first goes on depositing at 150 °C in rev-vdW-DF2. Only bare C atoms and chains become graphite, so any other fragments can jam the face, and delay that by over 100 K. Near or below the simulated amounts of Ni*, DFT's layers rebuild the face or react, so their saturation is unsure, and a real face may go on reacting.", "rev-vdW-DF2": 423.0, "r²SCAN+rVV10": 448.0, "optB88-vdW": 423.0, "RPBE": 498.0}, {"member": "Ni(CH2CHCH2)Cp", "note": "Any metal from the precursor by itself grows at this compound face's rates, though it would soon cover the face, so such growth may be false. As the precursor lands, a ligand already lets go of much of its hold on the metal, so its binding includes that, and its first barriers aren't those of the whole molecule. Whether a search finds such a form is partly chance, and can make similar precursors' binding differ by over 2 eV. The precursor's carbon has no sink in the model's main runs, so any that stays shuts the face, and limits the growth by assumption. A lack of deposition by the precursor alone, or a window's upper end, is therefore no sign that it's stable. In the other limit, if its carbon can also become graphite with no barrier, which may be too easy, the precursor alone first goes on depositing at 175 °C in rev-vdW-DF2. Only bare C atoms and chains become graphite, so any other fragments can jam the face, and delay that by over 100 K. Near or below the simulated amounts of Ni*, DFT's layers rebuild the face or react, so their saturation is unsure, and a real face may go on reacting.", "rev-vdW-DF2": 448.0, "RPBE": 498.0}, {"member": "Ni(CO)4", "note": "Perhaps lower in rev-vdW-DF2 and optB88-vdW. Any metal from the precursor by itself grows at this compound face's rates, though it would soon cover the face, so such growth may be false. The precursor's carbon has no sink in the model's main runs, so any that stays shuts the face, and limits the growth by assumption. A lack of deposition by the precursor alone, or a window's upper end, is therefore no sign that it's stable. In the other limit, if its carbon can also become graphite with no barrier, which may be too easy, the precursor alone first goes on depositing at 50 °C in rev-vdW-DF2. Only bare C atoms and chains become graphite, so any other fragments can jam the face, and delay that by over 100 K. Near or below the simulated amounts of Ni* and O*, DFT's layers rebuild the face or react, so their saturation is unsure, and a real face may go on reacting.", "r²SCAN+rVV10": 348.0, "RPBE": 598.0}, {"member": "Ni(EtCp)2", "note": "No temperature can be given in RPBE. With shared crowding, 448 K. Any metal from the precursor by itself grows at this compound face's rates, though it would soon cover the face, so such growth may be false. The precursor's carbon has no sink in the model's main runs, so any that stays shuts the face, and limits the growth by assumption. A lack of deposition by the precursor alone, or a window's upper end, is therefore no sign that it's stable. In the other limit, if its carbon can also become graphite with no barrier, which may be too easy, the precursor alone first goes on depositing at 400 °C in rev-vdW-DF2. Only bare C atoms and chains become graphite, so any other fragments can jam the face, and delay that by over 100 K.", "rev-vdW-DF2": 673.0, "r²SCAN+rVV10": 723.0}, {"member": "Ni(Me-amd)2", "note": "Any metal from the precursor by itself grows at this compound face's rates, though it would soon cover the face, so such growth may be false. As the precursor lands, a ligand already lets go of much of its hold on the metal, so its binding includes that, and its first barriers aren't those of the whole molecule. Whether a search finds such a form is partly chance, and can make similar precursors' binding differ by over 2 eV. The precursor's carbon has no sink in the model's main runs, so any that stays shuts the face, and limits the growth by assumption. A lack of deposition by the precursor alone, or a window's upper end, is therefore no sign that it's stable. In the other limit, if its carbon can also become graphite with no barrier, which may be too easy, the precursor alone first goes on depositing at 175 °C in rev-vdW-DF2. Only bare C atoms and chains become graphite, so any other fragments can jam the face, and delay that by over 100 K. Near or below the simulated amounts of Ni*, DFT's layers rebuild the face or react, so their saturation is unsure, and a real face may go on reacting.", "rev-vdW-DF2": 448.0, "optB88-vdW": 448.0, "RPBE": 423.0}, {"member": "Ni(acac)2", "note": "No temperature can be given in rev-vdW-DF2, r²SCAN+rVV10, optB88-vdW and RPBE. As the precursor lands, a ligand already lets go of much of its hold on the metal, so its binding includes that, and its first barriers aren't those of the whole molecule. Whether a search finds such a form is partly chance, and can make similar precursors' binding differ by over 2 eV. The precursor's carbon has no sink in the model's main runs, so any that stays shuts the face, and limits the growth by assumption. A lack of deposition by the precursor alone, or a window's upper end, is therefore no sign that it's stable. In the other limit, if its carbon can also become graphite with no barrier, which may be too easy, the precursor alone still stops up to 650 °C in rev-vdW-DF2. Other residues, or fragments that don't reach bare C, can still shut the face, so that is no sign of stability either. Near or below the simulated amounts of O*, DFT's layers rebuild the face or react, so their saturation is unsure, and a real face may go on reacting."}, {"member": "Ni(dmap)2", "note": "Any metal from the precursor by itself grows at this compound face's rates, though it would soon cover the face, so such growth may be false. As the precursor lands, a ligand already lets go of much of its hold on the metal, so its binding includes that, and its first barriers aren't those of the whole molecule. Whether a search finds such a form is partly chance, and can make similar precursors' binding differ by over 2 eV. The precursor's carbon has no sink in the model's main runs, so any that stays shuts the face, and limits the growth by assumption. A lack of deposition by the precursor alone, or a window's upper end, is therefore no sign that it's stable. In the other limit, if its carbon can also become graphite with no barrier, which may be too easy, the precursor alone first goes on depositing at 200 °C in rev-vdW-DF2. Only bare C atoms and chains become graphite, so any other fragments can jam the face, and delay that by over 100 K. Near or below the simulated amounts of Ni* and O*, DFT's layers rebuild the face or react, so their saturation is unsure, and a real face may go on reacting.", "r²SCAN+rVV10": 498.0, "RPBE": 498.0}, {"member": "Ni(iPr-amd)2", "note": "No temperature can be given in rev-vdW-DF2, r²SCAN+rVV10, optB88-vdW and RPBE. With shared crowding, 573 K. Any metal from the precursor by itself grows at this compound face's rates, though it would soon cover the face, so such growth may be false. As the precursor lands, a ligand already lets go of much of its hold on the metal, so its binding includes that, and its first barriers aren't those of the whole molecule. Whether a search finds such a form is partly chance, and can make similar precursors' binding differ by over 2 eV. The precursor's carbon has no sink in the model's main runs, so any that stays shuts the face, and limits the growth by assumption. A lack of deposition by the precursor alone, or a window's upper end, is therefore no sign that it's stable. In the other limit, if its carbon can also become graphite with no barrier, which may be too easy, the precursor alone still stops up to 650 °C in rev-vdW-DF2. Other residues, or fragments that don't reach bare C, can still shut the face, so that is no sign of stability either. Near or below the simulated amounts of N*, DFT's layers rebuild the face or react, so their saturation is unsure, and a real face may go on reacting."}, {"member": "Ni(iPr-dad)2", "note": "No temperature can be given in r²SCAN+rVV10 and optB88-vdW. With shared crowding, none. Any metal from the precursor by itself grows at this compound face's rates, though it would soon cover the face, so such growth may be false. The precursor's carbon has no sink in the model's main runs, so any that stays shuts the face, and limits the growth by assumption. A lack of deposition by the precursor alone, or a window's upper end, is therefore no sign that it's stable. In the other limit, if its carbon can also become graphite with no barrier, which may be too easy, the precursor alone first goes on depositing at 625 °C in rev-vdW-DF2. Only bare C atoms and chains become graphite, so any other fragments can jam the face, and delay that by over 100 K. Near or below the simulated amounts of N*, DFT's layers rebuild the face or react, so their saturation is unsure, and a real face may go on reacting.", "rev-vdW-DF2": 898.0}, {"member": "Ni(tmeda)Cl2", "note": "Any metal from the precursor by itself grows at this compound face's rates, though it would soon cover the face, so such growth may be false. The precursor's carbon has no sink in the model's main runs, so any that stays shuts the face, and limits the growth by assumption. A lack of deposition by the precursor alone, or a window's upper end, is therefore no sign that it's stable. Only bare C atoms and chains become graphite, so any other fragments can jam the face, and delay that by over 100 K. Each functional takes free Ni(tmeda)Cl2 at its own lowest spin, with 0 unpaired electrons in rev-vdW-DF2, but 2 in r²SCAN+rVV10 and 2 in RPBE. On the face they all began from rev-vdW-DF2's spin, so one that favours another may bind it too weakly, by up to several tenths of an eV. Near or below the simulated amounts of Ni*, DFT's layers rebuild the face or react, so their saturation is unsure, and a real face may go on reacting."}, {"member": "NiCp(NO)", "note": "No temperature can be given in rev-vdW-DF2, r²SCAN+rVV10, optB88-vdW and RPBE. Any metal from the precursor by itself grows at this compound face's rates, though it would soon cover the face, so such growth may be false. The precursor's carbon has no sink in the model's main runs, so any that stays shuts the face, and limits the growth by assumption. A lack of deposition by the precursor alone, or a window's upper end, is therefore no sign that it's stable. In the other limit, if its carbon can also become graphite with no barrier, which may be too easy, the precursor alone still stops up to 650 °C in rev-vdW-DF2. Other residues, or fragments that don't reach bare C, can still shut the face, so that is no sign of stability either."}, {"member": "NiCp2", "note": "No temperature can be given in RPBE. With shared crowding, 673 K. Any metal from the precursor by itself grows at this compound face's rates, though it would soon cover the face, so such growth may be false. The precursor's carbon has no sink in the model's main runs, so any that stays shuts the face, and limits the growth by assumption. A lack of deposition by the precursor alone, or a window's upper end, is therefore no sign that it's stable. In the other limit, if its carbon can also become graphite with no barrier, which may be too easy, the precursor alone first goes on depositing at 375 °C in rev-vdW-DF2. Only bare C atoms and chains become graphite, so any other fragments can jam the face, and delay that by over 100 K.", "rev-vdW-DF2": 648.0, "r²SCAN+rVV10": 673.0, "optB88-vdW": 673.0}]}, {"quantity": "the width of the film's window of self-limited growth up to 400 °C, in K (25 for each temperature in it)", "methods_and_checks": ["Our own mean-field simulations of thermal ALD on one face of the film, every 25 °C from 50 to 650 °C, with rate constants from plane-wave DFT: rev-vdW-DF2's structures and vibrations, and each functional's single points. Doses are 10 Pa of the precursor for 2 s and 100 Pa of each co-reactant for 10 s. optB88-vdW is close kin to rev-vdW-DF2, and RPBE has no dispersion, which can give a molecule a false barrier to landing. The model has only the film's own surface and buries free carbon only where a quantity says so, so it can miss the decomposition that ends a real window. It assumes that by-products never return, so that an uphill cycle can run, that a dose of Si or B limits itself, and that just one layer of a compound film can react in a cycle, and mixes freely. It also assumes that H and a co-reactant's own species don't crowd the precursor's, though in DFT's layers they do. Many windows rest on that, so a note gives rev-vdW-DF2's value with shared crowding where it differs. Each cycle has its own list of steps, whose choice can change a carbon-bearing precursor's growth hundreds of times, and decide whether there is any. A full layer can jam, since a step's products need their whole size in it, which can give a false lack of growth. Growth can be very sensitive to those sizes: making one residue 7% smaller cut one cycle's a hundredfold, and giving fragments that differ only in H their own sizes, in place of one, moved some onsets by over 200 K, in several functionals alike. Growth counts as the film's where it's near its composition, the precursor doesn't go on depositing with its residues, and no one foreign solid stays favoured, with over one atom a nm² of its foreign elements on the face, through all the doses (in unlimited growth, the precursor's) of the last cycle, or of most of the last ones where they swing. One usually is after some dose, so a real film may be impure. Growth doesn't count as self-limited where a longer dose of the precursor, or of a co-reactant with Al or Zn, was found to raise the deposit steeply, to several layers. All four functionals put every checked deposition from a halide, a carbonyl or RuO4 too far uphill, by about half of its enthalpy's mean size, so a lack of growth, or etching, may be false even where they agree. This model missed our pass mark against published processes (70% of each outcome right, and temperatures within 50 K, better than guessing their median and 75% in order). So did an earlier version, whose cases guided its changes. It ran at its own doses, on flat faces, and is fitted to no case, but wasn't built blind to any. Growth counted, self-limited or not, at any temperature that the paper tried, unless one foreign solid stayed favoured. The figures are rev-vdW-DF2's. Its new cases are too few for a pass. Of 6 processes that grew the metal, it grew it in 3, but all of those are just old cases with one more dose. In 6 that grew an oxide or a nitride, it grew no metal, but nothing else either. For 7 precursors, its temperatures of decomposition were a mean 219 K from the published ones (42% of the absolute temperature; +162 K with its sign), or 120 K (23%; +40 K) if their carbon can become graphite, against 85 K for guessing their median. Many of the published ones are only upper bounds, and one is disputed. On the old cases, which are no test of the changes, it grew the metal in 19 of the 24 that did (RPBE in 4, and rev-vdW-DF2 in 2 if every adsorbate crowds every other), and wrongly in 3 of the 11 that didn't. It was off by 78 K (16%; +58 K) in 18 lowest reported temperatures of growth, against 47 K for guessing, and by 267 K (50%; +255 K) in 8 of decomposition, or 126 K (24%; +37 K) with graphite, against 86 K. Temperatures outside 50 to 650 °C count as those ends, and without graphite 9 of the 15 precursors didn't decompose below 650 °C. Most of the processes that grew the metal burn the ligands of Ru, Rh or Ir, and none confirms the model's growth from a chloride, or of a silicide or an aluminide. The model also missed our pass mark on published processes for Co, Cu, Ni, Pt, W and four nitrides, with no silicide or aluminide among them. They were listed beforehand, but the model was then changed after runs on closely related cycles, and a few weren't calculated. In rev-vdW-DF2 it grew the metal in 13 of 15 that did (7 if every adsorbate crowds every other, and 4 in RPBE), though two of those were only a Cu precursor's own decomposition. The count stayed at 13 until more of nitrogen's steps were added, which made it 14, but that came after these results had been seen, so the gain is no test. It grew the metal in just 2 of 12 more that had been set aside as poorer tests. It grew a conducting nitride in 2 of 10 that did, and only from 450 °C. Of 28 that gave an oxide, another nitride or nothing, it wrongly grew the conductor in 11 (4 with that crowding), and nothing in 14. With O₂ or O₃ as the only co-reactant, all 12 processes of Co, Cu, Ni and W really gave oxides, but it gave the metal in 7. It was off by a mean 122 K (23% of the absolute temperature; +89 K with its sign) in 11 lowest reported temperatures of growth, most of all on the nitrides, against 79 K for guessing their median. In 11 temperatures of decomposition, many only bounds and none on Cu or Ni, it was off by 264 K (51%; +264 K), or 135 K (26%; +84 K) with graphite, against 66 K. Those figures count as 650 °C the 2 that didn't grow below that, and the 7 that didn't decompose (1 with graphite)."], "members": [{"member": "Ni(CH2CHCH2)2", "note": "With shared crowding, 50 K. At 50 °C in r²SCAN+rVV10 the deposit's ratio of Si to Ni is over an eighth off 1, so some or all of it is another silicide or the metal, though it counts as NiSi. Any metal from the precursor by itself grows at this compound face's rates, though it would soon cover the face, so such growth may be false. As the precursor lands, a ligand already lets go of much of its hold on the metal, so its binding includes that, and its first barriers aren't those of the whole molecule. Whether a search finds such a form is partly chance, and can make similar precursors' binding differ by over 2 eV. The precursor's carbon has no sink in the model's main runs, so any that stays shuts the face, and limits the growth by assumption. A lack of deposition by the precursor alone, or a window's upper end, is therefore no sign that it's stable. In the other limit, if its carbon can also become graphite with no barrier, which may be too easy, the precursor alone first goes on depositing at 150 °C in rev-vdW-DF2. Only bare C atoms and chains become graphite, so any other fragments can jam the face, and delay that by over 100 K. Growth counts as self-limited at 300 to 325 °C in RPBE, though it's unlimited at a lower temperature. Only thresholds tell the two apart, so it may still rise in step with the dose. Near or below the simulated amounts of Ni*, DFT's layers rebuild the face or react, so their saturation is unsure, and a real face may go on reacting.", "rev-vdW-DF2": 0.0, "r²SCAN+rVV10": 25.0, "optB88-vdW": 25.0, "RPBE": 25.0}, {"member": "Ni(CH2CHCH2)Cp", "note": "With shared crowding, 50 K. Any metal from the precursor by itself grows at this compound face's rates, though it would soon cover the face, so such growth may be false. As the precursor lands, a ligand already lets go of much of its hold on the metal, so its binding includes that, and its first barriers aren't those of the whole molecule. Whether a search finds such a form is partly chance, and can make similar precursors' binding differ by over 2 eV. The precursor's carbon has no sink in the model's main runs, so any that stays shuts the face, and limits the growth by assumption. A lack of deposition by the precursor alone, or a window's upper end, is therefore no sign that it's stable. In the other limit, if its carbon can also become graphite with no barrier, which may be too easy, the precursor alone first goes on depositing at 175 °C in rev-vdW-DF2. Only bare C atoms and chains become graphite, so any other fragments can jam the face, and delay that by over 100 K. Growth counts as self-limited at 475 °C in RPBE, though it's unlimited at a lower temperature. Only thresholds tell the two apart, so it may still rise in step with the dose. Near or below the simulated amounts of Ni*, DFT's layers rebuild the face or react, so their saturation is unsure, and a real face may go on reacting.", "rev-vdW-DF2": 0.0, "r²SCAN+rVV10": 0.0, "optB88-vdW": 25.0, "RPBE": 0.0}, {"member": "Ni(CO)4", "note": "Any metal from the precursor by itself grows at this compound face's rates, though it would soon cover the face, so such growth may be false. The precursor's carbon has no sink in the model's main runs, so any that stays shuts the face, and limits the growth by assumption. A lack of deposition by the precursor alone, or a window's upper end, is therefore no sign that it's stable. In the other limit, if its carbon can also become graphite with no barrier, which may be too easy, the precursor alone first goes on depositing at 50 °C in rev-vdW-DF2. Only bare C atoms and chains become graphite, so any other fragments can jam the face, and delay that by over 100 K. In rev-vdW-DF2 at 50 to 175 °C a dose converts or removes nearly all of the main solid in the one layer within reach, so with a deeper reach it might go on. Near or below the simulated amounts of Ni* and O*, DFT's layers rebuild the face or react, so their saturation is unsure, and a real face may go on reacting.", "rev-vdW-DF2": 0.0, "r²SCAN+rVV10": 0.0, "optB88-vdW": 0.0, "RPBE": 0.0}, {"member": "Ni(EtCp)2", "note": "Any metal from the precursor by itself grows at this compound face's rates, though it would soon cover the face, so such growth may be false. The precursor's carbon has no sink in the model's main runs, so any that stays shuts the face, and limits the growth by assumption. A lack of deposition by the precursor alone, or a window's upper end, is therefore no sign that it's stable. In the other limit, if its carbon can also become graphite with no barrier, which may be too easy, the precursor alone first goes on depositing at 400 °C in rev-vdW-DF2. Only bare C atoms and chains become graphite, so any other fragments can jam the face, and delay that by over 100 K. Growth counts as self-limited at 350 °C in optB88-vdW, though it's unlimited at a lower temperature. Only thresholds tell the two apart, so it may still rise in step with the dose. At 375 to 400 °C in rev-vdW-DF2 the cycles don't settle, but swing, and their mean is given. Such swings need the model's uniform layer, and may not be real.", "rev-vdW-DF2": 0.0, "r²SCAN+rVV10": 0.0, "optB88-vdW": 0.0, "RPBE": 0.0}, {"member": "Ni(Me-amd)2", "note": "Any metal from the precursor by itself grows at this compound face's rates, though it would soon cover the face, so such growth may be false. As the precursor lands, a ligand already lets go of much of its hold on the metal, so its binding includes that, and its first barriers aren't those of the whole molecule. Whether a search finds such a form is partly chance, and can make similar precursors' binding differ by over 2 eV. The precursor's carbon has no sink in the model's main runs, so any that stays shuts the face, and limits the growth by assumption. A lack of deposition by the precursor alone, or a window's upper end, is therefore no sign that it's stable. In the other limit, if its carbon can also become graphite with no barrier, which may be too easy, the precursor alone first goes on depositing at 175 °C in rev-vdW-DF2. Only bare C atoms and chains become graphite, so any other fragments can jam the face, and delay that by over 100 K. Growth counts as self-limited at 225 °C in optB88-vdW, though it's unlimited at a lower temperature. Only thresholds tell the two apart, so it may still rise in step with the dose. At 100 °C in optB88-vdW the cycles don't settle, but swing, and their mean is given. Such swings need the model's uniform layer, and may not be real. In rev-vdW-DF2 at 200 to 250 and 350 to 375 °C a dose converts or removes nearly all of the main solid in the one layer within reach, so with a deeper reach it might go on. Near or below the simulated amounts of Ni*, DFT's layers rebuild the face or react, so their saturation is unsure, and a real face may go on reacting.", "rev-vdW-DF2": 0.0, "r²SCAN+rVV10": 0.0, "optB88-vdW": 0.0, "RPBE": 0.0}, {"member": "Ni(PF3)4", "rev-vdW-DF2": 0.0, "r²SCAN+rVV10": 0.0, "optB88-vdW": 0.0, "RPBE": 0.0}, {"member": "Ni(acac)2", "note": "As the precursor lands, a ligand already lets go of much of its hold on the metal, so its binding includes that, and its first barriers aren't those of the whole molecule. Whether a search finds such a form is partly chance, and can make similar precursors' binding differ by over 2 eV. The precursor's carbon has no sink in the model's main runs, so any that stays shuts the face, and limits the growth by assumption. A lack of deposition by the precursor alone, or a window's upper end, is therefore no sign that it's stable. In the other limit, if its carbon can also become graphite with no barrier, which may be too easy, the precursor alone still stops up to 650 °C in rev-vdW-DF2. Other residues, or fragments that don't reach bare C, can still shut the face, so that is no sign of stability either. Near or below the simulated amounts of O*, DFT's layers rebuild the face or react, so their saturation is unsure, and a real face may go on reacting.", "rev-vdW-DF2": 0.0, "r²SCAN+rVV10": 0.0, "optB88-vdW": 0.0, "RPBE": 0.0}, {"member": "Ni(dmap)2", "note": "Any metal from the precursor by itself grows at this compound face's rates, though it would soon cover the face, so such growth may be false. As the precursor lands, a ligand already lets go of much of its hold on the metal, so its binding includes that, and its first barriers aren't those of the whole molecule. Whether a search finds such a form is partly chance, and can make similar precursors' binding differ by over 2 eV. The precursor's carbon has no sink in the model's main runs, so any that stays shuts the face, and limits the growth by assumption. A lack of deposition by the precursor alone, or a window's upper end, is therefore no sign that it's stable. In the other limit, if its carbon can also become graphite with no barrier, which may be too easy, the precursor alone first goes on depositing at 200 °C in rev-vdW-DF2. Only bare C atoms and chains become graphite, so any other fragments can jam the face, and delay that by over 100 K. In rev-vdW-DF2 at 50 to 350 °C a dose converts or removes nearly all of the main solid in the one layer within reach, so with a deeper reach it might go on. Near or below the simulated amounts of Ni* and O*, DFT's layers rebuild the face or react, so their saturation is unsure, and a real face may go on reacting.", "rev-vdW-DF2": 0.0, "r²SCAN+rVV10": 0.0, "optB88-vdW": 0.0, "RPBE": 0.0}, {"member": "Ni(iPr-amd)2", "note": "Any metal from the precursor by itself grows at this compound face's rates, though it would soon cover the face, so such growth may be false. As the precursor lands, a ligand already lets go of much of its hold on the metal, so its binding includes that, and its first barriers aren't those of the whole molecule. Whether a search finds such a form is partly chance, and can make similar precursors' binding differ by over 2 eV. The precursor's carbon has no sink in the model's main runs, so any that stays shuts the face, and limits the growth by assumption. A lack of deposition by the precursor alone, or a window's upper end, is therefore no sign that it's stable. In the other limit, if its carbon can also become graphite with no barrier, which may be too easy, the precursor alone still stops up to 650 °C in rev-vdW-DF2. Other residues, or fragments that don't reach bare C, can still shut the face, so that is no sign of stability either. Near or below the simulated amounts of N*, DFT's layers rebuild the face or react, so their saturation is unsure, and a real face may go on reacting.", "rev-vdW-DF2": 0.0, "r²SCAN+rVV10": 0.0, "optB88-vdW": 0.0, "RPBE": 0.0}, {"member": "Ni(iPr-dad)2", "note": "Any metal from the precursor by itself grows at this compound face's rates, though it would soon cover the face, so such growth may be false. The precursor's carbon has no sink in the model's main runs, so any that stays shuts the face, and limits the growth by assumption. A lack of deposition by the precursor alone, or a window's upper end, is therefore no sign that it's stable. In the other limit, if its carbon can also become graphite with no barrier, which may be too easy, the precursor alone first goes on depositing at 625 °C in rev-vdW-DF2. Only bare C atoms and chains become graphite, so any other fragments can jam the face, and delay that by over 100 K. Growth counts as self-limited at 225 °C in RPBE, though it's unlimited at a lower temperature. Only thresholds tell the two apart, so it may still rise in step with the dose. Near or below the simulated amounts of N*, DFT's layers rebuild the face or react, so their saturation is unsure, and a real face may go on reacting.", "rev-vdW-DF2": 0.0, "r²SCAN+rVV10": 0.0, "optB88-vdW": 0.0, "RPBE": 0.0}, {"member": "Ni(tmeda)Cl2", "note": "With shared crowding, 50 K. At 50 °C in r²SCAN+rVV10; 75 °C in optB88-vdW; 225 °C in RPBE the deposit's ratio of Si to Ni is over an eighth off 1, so some or all of it is another silicide or the metal, though it counts as NiSi. Any metal from the precursor by itself grows at this compound face's rates, though it would soon cover the face, so such growth may be false. The precursor's carbon has no sink in the model's main runs, so any that stays shuts the face, and limits the growth by assumption. A lack of deposition by the precursor alone, or a window's upper end, is therefore no sign that it's stable. Only bare C atoms and chains become graphite, so any other fragments can jam the face, and delay that by over 100 K. Each functional takes free Ni(tmeda)Cl2 at its own lowest spin, with 0 unpaired electrons in rev-vdW-DF2, but 2 in r²SCAN+rVV10 and 2 in RPBE. On the face they all began from rev-vdW-DF2's spin, so one that favours another may bind it too weakly, by up to several tenths of an eV. In rev-vdW-DF2 at 50 to 400 °C a dose converts or removes nearly all of the main solid in the one layer within reach, so with a deeper reach it might go on. Near or below the simulated amounts of Ni*, DFT's layers rebuild the face or react, so their saturation is unsure, and a real face may go on reacting.", "rev-vdW-DF2": 0.0, "r²SCAN+rVV10": 25.0, "optB88-vdW": 50.0, "RPBE": 75.0}, {"member": "NiCl2", "note": "At 75 °C in optB88-vdW; 75 and 125 to 150 °C in RPBE the deposit's ratio of Si to Ni is over an eighth off 1, so some or all of it is another silicide or the metal, though it counts as NiSi. For this halide the functionals may err downhill. rev-vdW-DF2's enthalpy of NiCl2(g) → Ni(s) + Cl2(g) at 25 °C is 0.29 eV, 63% under CCSD(T)'s 0.78 (which uses the metal's measured sublimation), and optB88-vdW's is near it. So their growth, above all by the precursor alone, may be false or begin too cold. Any metal from the precursor by itself grows at this compound face's rates, though it would soon cover the face, so such growth may be false. In rev-vdW-DF2 NiCl2's dose is over 10,000 times its vapour pressure at 50 to 275 °C, so it would probably just condense there. The model doesn't let it, so any growth there may be false. In rev-vdW-DF2 at 50 to 400 °C a dose converts or removes nearly all of the main solid in the one layer within reach, so with a deeper reach it might go on. Near or below the simulated amounts of Ni*, DFT's layers rebuild the face or react, so their saturation is unsure, and a real face may go on reacting.", "rev-vdW-DF2": 0.0, "r²SCAN+rVV10": 25.0, "optB88-vdW": 50.0, "RPBE": 100.0}, {"member": "NiCp(NO)", "note": "Any metal from the precursor by itself grows at this compound face's rates, though it would soon cover the face, so such growth may be false. The precursor's carbon has no sink in the model's main runs, so any that stays shuts the face, and limits the growth by assumption. A lack of deposition by the precursor alone, or a window's upper end, is therefore no sign that it's stable. In the other limit, if its carbon can also become graphite with no barrier, which may be too easy, the precursor alone still stops up to 650 °C in rev-vdW-DF2. Other residues, or fragments that don't reach bare C, can still shut the face, so that is no sign of stability either.", "rev-vdW-DF2": 0.0, "r²SCAN+rVV10": 0.0, "optB88-vdW": 0.0, "RPBE": 0.0}, {"member": "NiCp2", "note": "Any metal from the precursor by itself grows at this compound face's rates, though it would soon cover the face, so such growth may be false. The precursor's carbon has no sink in the model's main runs, so any that stays shuts the face, and limits the growth by assumption. A lack of deposition by the precursor alone, or a window's upper end, is therefore no sign that it's stable. In the other limit, if its carbon can also become graphite with no barrier, which may be too easy, the precursor alone first goes on depositing at 375 °C in rev-vdW-DF2. Only bare C atoms and chains become graphite, so any other fragments can jam the face, and delay that by over 100 K. Growth counts as self-limited at 600 to 650 °C in rev-vdW-DF2; 475 and 600 to 650 °C in optB88-vdW, though it's unlimited at a lower temperature. Only thresholds tell the two apart, so it may still rise in step with the dose. ", "rev-vdW-DF2": 0.0, "r²SCAN+rVV10": 0.0, "optB88-vdW": 0.0, "RPBE": 0.0}], "agreement": {"margin": 25.0, "all methods but RPBE": {"on_each_member's_sign": {"agree": 0, "disagree": 0, "too_close_to_tell": 14}, "on_each_pair's_order": {"agree": 0, "disagree": 0, "too_close_to_tell": 91}}, "all methods": {"on_each_member's_sign": {"agree": 0, "disagree": 0, "too_close_to_tell": 14}, "on_each_pair's_order": {"agree": 0, "disagree": 0, "too_close_to_tell": 91}}, "r²SCAN+rVV10 against rev-vdW-DF2": {"on_each_member's_sign": {"agree": 0, "disagree": 0, "too_close_to_tell": 14}, "on_each_pair's_order": {"agree": 0, "disagree": 0, "too_close_to_tell": 91}, "mean_difference": 5.36, "mean_absolute_difference_as_percent_of_the_mean_size": null, "mean_absolute_difference_in_changes_between_members_as_percent_of_their_mean_size": null}, "optB88-vdW against rev-vdW-DF2": {"on_each_member's_sign": {"agree": 0, "disagree": 0, "too_close_to_tell": 14}, "on_each_pair's_order": {"agree": 0, "disagree": 0, "too_close_to_tell": 91}, "mean_difference": 10.7, "mean_absolute_difference_as_percent_of_the_mean_size": null, "mean_absolute_difference_in_changes_between_members_as_percent_of_their_mean_size": null}, "RPBE against rev-vdW-DF2": {"on_each_member's_sign": {"agree": 0, "disagree": 0, "too_close_to_tell": 14}, "on_each_pair's_order": {"agree": 0, "disagree": 0, "too_close_to_tell": 91}, "mean_difference": 14.3, "mean_absolute_difference_as_percent_of_the_mean_size": null, "mean_absolute_difference_in_changes_between_members_as_percent_of_their_mean_size": null}}}]}